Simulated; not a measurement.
{"reaction": "Al(CH3)3 + H → Al(CH2)(CH3)2 + H2", "what": "Abstraction in the gas: H takes H from C.", "about": "One reaction of two uncharged molecules in the gas. The first is a precursor for atomic layer or chemical vapour deposition, a fragment of one or the product of its earlier exchanges, and the other a co-reactant, etchant, by-product or radical that it may meet. Such reactions run where doses overlap, and are only analogues of those on a surface. The reaction was listed by rule, so the same pair may react faster in another way, and its molecules may never have been made. Each is taken as a monomer, though some, such as BH3 and many of Al's, dimerise. Formulas show which atoms are joined, and no multiple bonds.", "method": {"program": "PySCF 2.15.1, in Gaussian basis sets with density fitting. Elements beyond Kr have scalar-relativistic core potentials, and lighter ones no relativity.", "search": "The learned potential OrbMol-v2 searched each molecule's shapes, conformers and spins. It sought the path from random guesses with the bonds half made, and by drawing the free molecules together, and followed each saddle down on both sides. Isomers of one complex are taken to interconvert freely.", "structures": "The lowest few forms of each molecule and the lowest path's saddles were relaxed in ωB97X-D3(BJ), in def2-TZVP with def2-SVP on C and H. So were that path's intermediates, and the reactants' complex and the deepest one where the potential binds them by over 34 kJ/mol, in one whole spin. That functional also gave the harmonic vibrations (by finite differences), the dipoles, the Mayer bond orders and the Hirshfeld charges, whose free atoms are spherical, spin-restricted Hartree–Fock ones.", "energies": "Single points on those structures in def2-TZVPD, with no counterpoise correction. ωB97M-V is the main method, and each molecule has the spin that is lowest in it. Open shells are unrestricted, and so is a singlet saddle, pair's complex or molecule with a partly filled d shell, where ωB97X-D3(BJ) finds that lower. Those states were tested for stability only in that functional, from which the others start. The d⁰ molecules of Cr, Ru and Os were tested too, unless a doubt says otherwise, but are taken as open shells only where all four functionals prefer that by 8 kJ/mol or more, since exact exchange favours it. Other singlet molecules are restricted and untested. r²SCAN has no exact exchange, and usually puts barriers too low. Spin–orbit coupling is left out, but for the levels of free O, OH and halogen atoms, which are from separate first-order PBE0 runs in our DFT code.", "CCSD(T)": "On restricted Hartree–Fock orbitals with a frozen core, in def2-TZVPP, plus MP2's change on going to def2-QZVPP. It isn't extrapolated to a complete basis. Transition metals' outer s and p shells, and the d shells of Ga to Br and In to I, are correlated in these valence bases with no counterpoise correction, which overbinds their saddles and complexes (by up to 26 kJ/mol, or 39%, in a few tests in MP2).", "thermal_terms": "Ideal gases at 1 bar, of rigid rotors with unscaled harmonic vibrations, each in one conformer. The entropy of modes under about 100 cm⁻¹ is damped by Grimme's formula. All the methods share these terms.", "rates": "Transition-state theory from the free reactants over each saddle, with Eckart's tunnelling. That is in series with their meeting, as hard spheres 5 Å across, and with the products' parting, by detailed balance with such a meeting (or for a single product, with its falling apart at kT/h). They're forward rates, in the limit of high pressure, with any complex in a steady state. An error of 10 kJ/mol changes one eightfold at 300 °C. The shared entropies' error can be tenfold too, and isn't in the spread."}, "known_errors": ["Against measurements on small molecules, ωB97M-V missed three of our five marks. Its reaction enthalpies are off by 7 kJ/mol on average (8%) in 27 cases with no transition metal, which passed, and by 20 (24%) in 14 with one, which missed. Its 16 rates of abstraction are off threefold on average, which passed. Its 12 other rates are off twentyfold, and their changes between like cases by 106%, which missed. The worst are its only two of transition metals: Ti(NMe2)4 with NH3 is ten million times too slow, for no known reason, and Fe(CO)4 with H2, which changes spin, 20,000 times too fast. Its 20 activation energies are off by 7 kJ/mol (42%), which missed. In that order CCSD(T), which lacks that Ti case, is off by 6%, 16%, elevenfold, eightfold and 21%. Four more cases have no calculated rate. Nearly all the rates are of silanes and germanes, and none is of Mo, W, Ru, Rh or Ir, nor of an exchange between centres, a silylation, an addition to an oxo or a transfer of O.", "In 47 random cases with a rate, most of them small, a separate search from other random starts gave one over ten times higher in 1 (2%), by 300,000 times, and over ten times lower in 2.", "DFT refines only the potential's lowest saddle for a stage, unless that fails. "], "molecules": {"Al(CH3)3": {"spin": "singlet", "reacting_bonds": ["C–H 1.10 Å, order 0.94"], "dipole_D": 0.01, "symmetry_number": 6}, "H": {"spin": "doublet", "dipole_D": 0.0, "symmetry_number": 1}, "Al(CH2)(CH3)2": {"spin": "doublet", "charges_e": ["Al +0.56"], "dipole_D": 0.17, "symmetry_number": 2}, "H2": {"spin": "singlet", "reacting_bonds": ["H–H 0.76 Å, order 1.00"], "dipole_D": 0.0, "symmetry_number": 2}}, "reaction_enthalpy_at_298_K_kJ_mol": {"ωB97M-V": -20.5, "PW6B95-D3(BJ)": -22.0, "PBE0-D3(BJ)": -16.0, "r²SCAN-D4": -34.7, "CCSD(T)": -26.9, "range": "18.7 kJ/mol, 78% of their mean size", "signs": "agree"}, "of_which_zero_point_kJ_mol": -6.0, "reaction_entropy_at_298_K_J_mol_K": 24.6, "ωB97M-V_reaction_free_energy_at_1_bar_kJ_mol": {"100 °C": -30.1, "200 °C": -33.2, "300 °C": -36.5, "400 °C": -39.9}, "paths": [{"whole_spin": "doublet", "tries": 312, "path": "The lowest found. A lower one may exist.", "stages": [{"saddle_between": "the reactants' complex and the products' complex, by descents in DFT", "imaginary_mode_cm-1": "1446i", "enthalpy_over_the_free_reactants_at_298_K_kJ_mol": {"ωB97M-V": 28.5, "PW6B95-D3(BJ)": 19.5, "PBE0-D3(BJ)": 15.7, "r²SCAN-D4": -0.6, "CCSD(T)": 28.2, "range": "29.1 kJ/mol, 157% of their mean size", "signs": "too near zero to tell"}, "of_which_zero_point_kJ_mol": -5.1, "entropy_at_298_K_J_mol_K": -80.8, "parting": ["C–H 1.34 Å, order 0.49"], "forming": ["H–H 0.97 Å, order 0.45"], "charge_on_the_first_reactants_atoms_e": 0.03, "spin_on_them": 0.56, "structure_Å": "Al 0.00 0.00 0.00; C 1.26 1.48 0.22; H 1.88 1.66 -0.68; H 0.74 2.42 0.47; H 1.95 1.28 1.06; C 0.06 -1.09 -1.61; H -0.43 -2.08 -1.62; H 0.96 -1.10 -2.23; H -0.77 -0.42 -2.42; C -1.35 -0.36 1.36; H -0.88 -0.74 2.29; H -1.89 0.56 1.65; H -2.10 -1.11 1.05; H -1.34 -0.04 -3.11"}], "lowest_complexes_found": [{"what": "the reactants' complex", "enthalpy_over_the_free_reactants_at_298_K_kJ_mol": {"ωB97M-V": -30.9, "PW6B95-D3(BJ)": -36.3, "PBE0-D3(BJ)": -32.2, "r²SCAN-D4": -49.2, "range": "18.3 kJ/mol, 49% of their mean size", "signs": "agree"}, "entropy_at_298_K_J_mol_K": -77.3, "parting": ["C–H 1.09 Å, order 0.95"], "forming": ["H–H 3.02 Å, order 0.00"], "other_bonds_between_the_two": ["Al–H 1.60 Å, order 0.94"], "charge_on_the_first_reactants_atoms_e": 0.18, "spin_on_them": 0.98}]}], "rates": {"°C": [100, 200, 300, 400], "log10_rate_constant_cm3_per_molecule_and_s": {"ωB97M-V": [-14.0, -13.2, -12.6, -12.2], "PW6B95-D3(BJ)": [-12.8, -12.2, -11.8, -11.5], "PBE0-D3(BJ)": [-12.3, -11.8, -11.5, -11.2], "r²SCAN-D4": [-10.3, -10.2, -10.1, -10.1], "CCSD(T)": [-13.9, -13.2, -12.6, -12.2], "range": [3.7, 3.0, 2.5, 2.1]}, "ωB97M-V_log10_chance_per_collision": [-5.3, -4.6, -4.1, -3.7], "ωB97M-V_limited_at_300_°C_by": "a saddle", "ωB97M-V_tunnelling_factor_at_the_highest_saddle": [4.2, 2.4, 1.8, 1.5]}, "run_times": ["search over shapes, conformers and spins, with the learned potential OrbMol-v2, 3 runs (2 to 13 atoms): 12 to 34 s each on 4 vCPUs (AMD EPYC, Intel Xeon).", "ωB97X-D3(BJ) relaxations and vibrations, and single points in four functionals, in PySCF, 4 runs (1 to 13 atoms): 3 to 320 s each on 4 vCPUs (AMD EPYC).", "search for a reaction's path, with the learned potential OrbMol-v2, 2 runs (14 atoms): 292 to 361 s each on 16 vCPUs (AMD EPYC, Intel Xeon).", "ωB97X-D3(BJ) saddle search and vibrations, and single points in four functionals, in PySCF (14 atoms): 1,125 s on 4 vCPUs (AMD EPYC).", "ωB97X-D3(BJ) relaxation of a complex, its vibrations, and single points in four functionals, in PySCF (14 atoms): 712 s on 4 vCPUs (AMD EPYC).", "CCSD(T) in a triple-zeta basis, and MP2 in that and a quadruple-zeta one, in PySCF (14 atoms): 1,501 s on 16 vCPUs (AMD EPYC).", "CCSD(T) in a triple-zeta basis, and MP2 in that and a quadruple-zeta one, in PySCF, 2 runs (12 to 13 atoms): 398 to 1,495 s each on 8 vCPUs (AMD EPYC).", "CCSD(T) in a triple-zeta basis, and MP2 in that and a quadruple-zeta one, in PySCF, 2 runs (1 to 2 atoms): 2 to 4 s each on 4 vCPUs (AMD EPYC)."]}